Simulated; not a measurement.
{"formula": "FrICl6", "space_group": "R-3m", "property": "band gap", "method": {"name": "HSE06, without phonons or spin–orbit coupling, but for the values that name the coupling", "program": "dft", "known_error": "In our tests on 150 semiconductors to which it gave 1 to 4 eV, HSE06 missed the measured gap by 0.3 eV on average, and was up to about 1 eV too narrow in ionic ones."}, "notes": ["HSE06's band edges were sought on its k-mesh, at points where the ground state's bands lie at or near their edges, and where its own levels pointed to a narrower gap. So a place that symmetry doesn't fix is usually taken from those bands, and is only rough.", "The change that spin–orbit coupling makes to the gap is from HSE06 made self-consistent with it.", "In our tests on 16 gaps under 4 eV, HSE06 with the coupling was 0.2 eV narrower than measured on average, and it can be 1 eV narrower in an ionic crystal.", "Coordinates of k are in the reciprocal axes of the conventional cell.", "The remaining notes are on the crystal's structure and ground state.", "Nearly all the compounds of Fr from which the hull is built are copies of like elements' compounds, so a missing competing phase is likelier than usual."], "values": {"band_gap_eV": 2.85, "gap_type": "indirect", "valence_top_at": "near k = (0, 0, 0.81)", "conduction_bottom_at": "zone-boundary point k = (0.5, 0, 0.5)", "least_direct_gap_eV": 2.91, "least_direct_gap_at": "near k = (0.01, 0.01, 0.76)", "band_gap_with_spin_orbit_eV": 2.43, "gap_type_with_spin_orbit": "direct, or nearly so", "least_direct_gap_with_spin_orbit_eV": 2.43}, "structure": {"cell": {"a": 9.896, "c": 8.994}, "sites": [["Fr", "3a", 0, 0, 0], ["I", "3b", 0, 0, 0.5], ["Cl", "18h", 0.1177, 0.8823, 0.663]], "relaxed_in": "r²SCAN+rVV10", "starting_structure": "a guess, made by putting other elements into another crystal's structure, with its cell estimated from like compounds, by learned potentials and a fit to DFT's volumes"}, "ground_state": {"method": "r²SCAN+rVV10", "program": "dft", "energy_above_hull_meV_per_atom": 13, "band_gap_eV": 2.4, "band_gap_with_spin_orbit_eV": 2.01, "magnetic_order": "none"}, "run_times": {"this_property": ["HSE06 single point with band energies, 2 runs (8 atoms): 12 s (3×3×3 k-mesh, bands at 3 k-points) and 24 s (54 k-points, bands at 5 k-points) on 16 vCPUs (Intel Xeon).", "HSE06+SOC single point with band energies (8 atoms, 3×3×3 k-mesh, bands at 3 k-points): 7.1 min on 32 vCPUs (Intel Xeon).", "Together these used 4.0 vCPU-hours."]}}